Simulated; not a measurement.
{"formula": "LaWO4F", "space_group": "C2/m", "property": "Bader charges", "method": {"name": "r²SCAN, with Bader's analysis of the density", "program": "our DFT code", "known_error": "In our tests on over 100 crystals, our DFT code's and VASP's mean charges of an element differed by 0.01 e in the median, and by about 0.3 e at most, in perchlorates, where our DFT code's match a calculation with all the electrons."}, "notes": ["Sites are numbered by element in the order of the structure's list, and are given only where an element's atoms differ by 0.05 e or more.", "A Bader charge is not an oxidation state: in a salt it's usually smaller, and in an alloy it also counts how the atoms share the space.", "Our own script averages the atoms' charges, and gives any maximum of the density on a bond between two like atoms of a non-metal or metalloid to those atoms.", "The values leave out spin–orbit coupling.", "The remaining notes are on the crystal's structure and ground state.", "In a wide-gap oxide of Ti, V, Nb, Ta, Mo or W, the gap in r²SCAN is typically 0 to 15% below the measured edge of absorption, by our tests."], "caution": "The crystal's structure or ground state is in some doubt; see the notes after the results.", "structure": {"cell": {"a": 9.993, "b": 7.692, "c": 7.184, "beta": 107.9}, "sites": [["La", "4i", 0.2053, 0, 0.1124], ["W", "4i", 0.3501, 0, 0.7254], ["F", "4i", 0.0139, 0, 0.826], ["O", "4i", 0.2674, 0, 0.4708], ["O", "4i", 0.4656, 0, 0.2216], ["O", "8j", 0.2039, 0.3187, 0.1583]], "relaxed_in": "r²SCAN", "starting_structure": "a guess, made by putting other elements into a known structure and scaling its cell"}, "values": {"mean_charges_e": {"La": 2.34, "W": 2.97, "O": -1.13, "F": -0.79}, "charges_of_unlike_sites_e": {"O1": -1.1, "O2": -1.11, "O3": -1.15}, "mean_basin_volumes_Å3": {"La": 18.1, "W": 11.9, "F": 17.7, "O": 18.2}}, "ground_state": {"method": "r²SCAN", "program": "our DFT code", "energy_above_hull_meV_per_atom": 39, "magnetic_order": "none"}, "notes_on_the_results": {"notes": ["The basins leave out 8% of the cell, where the density is under 0.001 electrons per bohr³.", "The remaining notes are on the crystal's structure and ground state.", "The crystal's relaxation moved far from the starting structure."]}, "run_times": {"this_property": ["Our DFT code, r²SCAN single point with Bader charges (14 atoms, 144 k-points): 35 s on 4 vCPUs (AMD EPYC)."]}}